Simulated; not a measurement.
{"material": "amorphous Si₅₈Y₄₂ oxynitride with 9% N", "family": "silicate, aluminate and oxynitride glasses", "design": {"Al": 0, "Mg": 0, "Sr": 0, "La": 0, "Y": 42, "Sc": 0, "Ta": 0, "Ti": 0, "nitrogen": 9}, "nominal_atomic_percent": {"Si": 21.38, "Y": 15.48, "O": 57.46, "N": 5.68}, "method": "One small cell of this glass, which a learned potential quenched from the melt. r²SCAN in the DFT code relaxed the atoms without spin, in a cell whose volume the potential had set, and HSE06 was run on the result. A gap lies between a cell's highest filled and lowest empty levels at Γ, so tail and defect states count. The formation energy is from the elements' crystals and O₂ and N₂ molecules, with no correction. The quench is many orders of magnitude faster than any real melt's, and the glass has no hydrogen or pores, so a deposited film may be denser or lighter. This composition may crystallise, unmix or lose nitrogen when it is really melted.", "check_against_measurements": "None of these values has been checked against measurements.", "atoms_in_the_cell": {"N": 4, "O": 46, "Si": 17, "Y": 12}, "shows_crystalline_order": false, "formation_energy_ev_per_atom": -3.103, "r2scan_gap_ev": 4.162, "hse06_gap_ev": 5.108, "relaxation": {"converged": true, "steps": 14, "energy_change_ev": -0.195, "largest_force_left_ev_per_angstrom": 0.061}, "structure_from_the_learned_potential": {"cubic_cell_side_angstrom": 10.221, "positions_angstrom": {"N": [[5.467, 0.983, 6.823], [4.295, 3.304, 1.579], [1.741, 2.901, 3.767], [0.89, 6.074, 10.062]], "O": [[4.836, 10.087, 4.433], [4.827, 1.23, 10.196], [4.651, 7.827, 3.15], [1.64, 1.122, 9.477], [1.592, 8.653, 9.354], [6.75, 8.213, 4.665], [7.811, 5.995, 7.674], [8.124, 7.061, 2.698], [9.822, 9.868, 6.061], [8.873, 6.839, 5.293], [0.157, 9.477, 3.515], [7.442, 1.419, 4.758], [3.893, 9.004, 6.783], [2.892, 1.066, 5.656], [6.007, 3.488, 9.494], [8.001, 7.503, 9.752], [2.5, 6.941, 7.706], [1.473, 7.831, 1.83], [9.401, 3.769, 3.791], [7.971, 1.205, 7.406], [7.381, 0.216, 10.108], [0.01, 4.328, 8.238], [0.052, 9.772, 0.909], [9.731, 10.185, 8.698], [0.919, 5.27, 2.458], [4.813, 5.666, 7.691], [5.839, 5.498, 1.417], [4.388, 6.788, 5.68], [3.215, 3.237, 9.397], [10.11, 7.339, 7.842], [6.948, 3.397, 6.437], [3.207, 5.888, 1.241], [6.438, 9.7, 2.47], [4.07, 5.373, 3.58], [2.302, 7.487, 4.312], [0.76, 5.274, 5.172], [2.226, 0.286, 2.077], [8.509, 4.756, 0.082], [4.564, 2.735, 4.393], [7.403, 2.65, 1.838], [6.9, 5.442, 4.35], [7.887, 8.779, 7.512], [0.027, 2.558, 6.279], [3.04, 3.598, 6.218], [5.088, 7.84, 8.658], [0.308, 3.28, 0.394]], "Si": [[4.383, 4.975, 1.955], [3.762, 6.913, 4.169], [5.696, 8.929, 3.673], [0.763, 4.334, 3.852], [0.794, 10.012, 9.636], [4.622, 2.852, 10.122], [1.114, 9.375, 2.211], [1.285, 7.166, 8.763], [1.639, 6.291, 1.392], [10.095, 4.649, 9.832], [6.858, 1.772, 6.254], [8.461, 7.372, 8.188], [8.89, 10.076, 7.337], [4.266, 0.157, 5.981], [3.001, 2.599, 4.911], [7.646, 6.902, 4.27], [4.154, 7.242, 7.374]], "Y": [[9.067, 4.565, 6.256], [6.246, 5.787, 9.339], [5.145, 4.583, 5.785], [1.664, 2.819, 7.804], [8.128, 8.879, 1.242], [0.528, 7.844, 5.33], [2.133, 2.299, 1.228], [5.789, 1.679, 2.874], [5.686, 9.96, 8.782], [7.868, 2.313, 10.001], [7.892, 4.736, 2.303], [9.823, 1.433, 4.565]]}}, "structure_relaxed_by_dft": {"cubic_cell_side_angstrom": 10.221, "positions_angstrom": {"N": [[5.416, 0.958, 6.781], [4.31, 3.29, 1.593], [1.699, 2.887, 3.781], [0.882, 6.069, 10.048]], "O": [[4.835, 10.068, 4.401], [5.26, 1.397, 10.139], [4.712, 7.779, 3.155], [1.774, 1.067, 9.505], [1.597, 8.629, 9.368], [6.757, 8.221, 4.701], [7.742, 6.035, 7.685], [8.135, 7.051, 2.746], [9.765, 9.879, 6.026], [8.889, 6.87, 5.328], [0.216, 9.467, 3.504], [7.426, 1.438, 4.755], [3.863, 8.987, 6.757], [2.845, 1.006, 5.579], [5.961, 3.705, 9.487], [8.021, 7.47, 9.783], [2.445, 6.954, 7.665], [1.458, 7.814, 1.811], [9.389, 3.775, 3.799], [7.889, 1.158, 7.435], [7.496, 0.094, 10.088], [10.165, 4.445, 8.173], [0.105, 9.818, 0.915], [9.829, 0.023, 8.635], [0.896, 5.237, 2.43], [4.708, 5.668, 7.725], [5.824, 5.521, 1.461], [4.402, 6.784, 5.682], [3.254, 3.155, 9.412], [10.085, 7.365, 7.851], [6.908, 3.374, 6.457], [3.194, 5.849, 1.244], [6.467, 9.695, 2.473], [4.055, 5.348, 3.604], [2.342, 7.505, 4.264], [0.747, 5.313, 5.137], [2.32, 0.251, 2.071], [8.559, 4.66, 0.155], [4.52, 2.709, 4.411], [7.349, 2.651, 1.881], [6.941, 5.438, 4.44], [7.89, 8.796, 7.569], [10.194, 2.563, 6.321], [2.98, 3.529, 6.253], [5.052, 7.861, 8.625], [0.505, 3.279, 0.176]], "Si": [[4.381, 4.964, 1.985], [3.786, 6.902, 4.166], [5.725, 8.916, 3.672], [0.747, 4.337, 3.853], [0.839, 10.023, 9.635], [4.67, 2.93, 10.126], [1.178, 9.372, 2.205], [1.257, 7.167, 8.758], [1.627, 6.266, 1.384], [10.089, 4.642, 9.789], [6.818, 1.754, 6.244], [8.448, 7.374, 8.211], [8.894, 10.089, 7.344], [4.219, 0.127, 5.933], [2.957, 2.565, 4.926], [7.65, 6.911, 4.313], [4.103, 7.246, 7.351]], "Y": [[9.004, 4.599, 6.205], [6.165, 5.897, 9.358], [5.08, 4.547, 5.846], [1.583, 2.861, 7.902], [8.191, 8.868, 1.26], [0.553, 7.862, 5.3], [2.156, 2.299, 1.239], [5.748, 1.658, 2.901], [5.804, 9.932, 8.672], [7.586, 2.264, 10.029], [7.87, 4.748, 2.318], [9.83, 1.472, 4.594]]}}, "run_times": ["a learned potential's quench at 7 K/ps in LAMMPS, 4 melts to a run, 4 runs (399 to 404 atoms): 3,385 to 3,523 s each on 4 vCPUs (AMD EPYC, Intel Xeon).", "a learned potential's quench of 6 small cells in LAMMPS (79 atoms): 182 s on 4 vCPUs (Intel Xeon).", "r²SCAN relaxation, 6 runs (79 to 81 atoms): 18 to 198 s each on 16 vCPUs (AMD EPYC, Intel Xeon).", "r²SCAN single point, 6 runs (79 to 81 atoms): 7 to 10 s each on 16 vCPUs (AMD EPYC).", "HSE06 single point, 6 runs (79 to 81 atoms): 10 to 43 s each on 16 vCPUs (AMD EPYC, Intel Xeon)."]}